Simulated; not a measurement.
{"formula": "SrBi15Ti12O48", "space_group": "P1", "property": "effective masses", "method": {"name": "r²SCAN without spin–orbit coupling or phonons, as the bare bands' conductivity masses, averaged over each edge's carriers at 300 K", "program": "The DFT code and BoltzTraP2 26.3.1"}, "notes": ["A carrier's mass is the harmonic mean over directions.", "The distance to the next band is the least at one k-point, among the states within 0.1 eV of the edge.", "A density-of-states mass is that of one band with both spins which would hold as many carriers.", "The moments are held in their order, which a real crystal may have lost at 300 K. Another order, even of nearly the same energy, can halve or double a heavy mass.", "Values are capped at 50 mₑ. A heavier mass is only rough, and the interpolation's noise can make it far too light.", "The calculated cell is nearly 2 copies of a smaller one. That folds the bands, so the next band can be the same one, brought from another wavevector.", "The remaining notes are on the crystal's structure and ground state.", "r²SCAN can choose the wrong magnetic order, or give one to a crystal that really has none."], "caution": "Some of these results are doubtful; see the notes after them.", "structure": {"cell": {"a": 5.433, "b": 10.78, "c": 16.917, "alpha": 89.96, "beta": 80.83, "gamma": 89.75}, "sites": [["Sr", "1a", -0.0023, 0.0018, 0.0015], ["Bi", "1a", 0.1006, 0.0041, 0.7412], ["Bi", "1a", 0.0951, 0.5003, 0.7449], ["Bi", "1a", 0.2153, 0.0098, 0.4545], ["Bi", "1a", 0.2133, 0.5098, 0.455], ["Bi", "1a", 0.2972, 0.2575, 0.3016], ["Bi", "1a", 0.3001, 0.7587, 0.3012], ["Bi", "1a", 0.4504, 0.2417, 0.0123], ["Bi", "1a", 0.4556, 0.7451, 0.0125], ["Bi", "1a", 0.5898, 0.2494, 0.7446], ["Bi", "1a", 0.6016, 0.7465, 0.7393], ["Bi", "1a", 0.7123, 0.2376, 0.4549], ["Bi", "1a", 0.7154, 0.7369, 0.4552], ["Bi", "1a", 0.7981, 0.4892, 0.3018], ["Bi", "1a", 0.7988, 0.9893, 0.3011], ["Bi", "1a", 0.9542, 0.5021, 0.0117], ["Ti", "1a", 0.0748, 0.7557, 0.8702], ["Ti", "1a", 0.0717, 0.2529, 0.8701], ["Ti", "1a", 0.2002, 0.2519, 0.618], ["Ti", "1a", 0.2097, 0.7544, 0.6179], ["Ti", "1a", 0.4353, 0.496, 0.134], ["Ti", "1a", 0.4453, 0.9969, 0.1316], ["Ti", "1a", 0.57, 0.9976, 0.8743], ["Ti", "1a", 0.5747, 0.4967, 0.8681], ["Ti", "1a", 0.7064, 0.9992, 0.6173], ["Ti", "1a", 0.7035, 0.4939, 0.6185], ["Ti", "1a", 0.9293, 0.2473, 0.1341], ["Ti", "1a", 0.9337, 0.7551, 0.1321], ["O", "1a", 0.0187, 0.4025, 0.6205], ["O", "1a", 0.0261, 0.9024, 0.6222], ["O", "1a", 0.0312, 0.1282, 0.3756], ["O", "1a", 0.0319, 0.6284, 0.3756], ["O", "1a", 0.031, 0.8787, 0.3756], ["O", "1a", 0.0291, 0.3784, 0.3764], ["O", "1a", 0.0516, 0.7158, 0.9813], ["O", "1a", 0.064, 0.2298, 0.9813], ["O", "1a", 0.1773, 0.2856, 0.7501], ["O", "1a", 0.195, 0.7918, 0.7513], ["O", "1a", 0.2046, 0.8768, 0.096], ["O", "1a", 0.2052, 0.3802, 0.0997], ["O", "1a", 0.2229, 0.1358, 0.1131], ["O", "1a", 0.235, 0.6359, 0.1128], ["O", "1a", 0.2653, 0.2176, 0.5134], ["O", "1a", 0.2659, 0.7172, 0.5139], ["O", "1a", 0.3305, 0.1081, 0.8453], ["O", "1a", 0.3364, 0.6105, 0.8447], ["O", "1a", 0.3765, 0.855, 0.8863], ["O", "1a", 0.389, 0.9757, 0.2352], ["O", "1a", 0.3995, 0.3518, 0.8769], ["O", "1a", 0.3887, 0.4786, 0.2375], ["O", "1a", 0.4277, 0.1073, 0.6521], ["O", "1a", 0.433, 0.6123, 0.6544], ["O", "1a", 0.5149, 0.3501, 0.6215], ["O", "1a", 0.5278, 0.8475, 0.6212], ["O", "1a", 0.5166, 0.033, 0.9834], ["O", "1a", 0.5303, 0.1199, 0.3756], ["O", "1a", 0.5291, 0.3695, 0.3759], ["O", "1a", 0.5318, 0.6199, 0.3761], ["O", "1a", 0.5301, 0.8697, 0.3755], ["O", "1a", 0.5642, 0.5309, 0.9799], ["O", "1a", 0.6765, 0.9546, 0.7511], ["O", "1a", 0.6823, 0.4617, 0.7491], ["O", "1a", 0.6965, 0.866, 0.0984], ["O", "1a", 0.7064, 0.3714, 0.0976], ["O", "1a", 0.7139, 0.1179, 0.1175], ["O", "1a", 0.7356, 0.6114, 0.1131], ["O", "1a", 0.7669, 0.5329, 0.5141], ["O", "1a", 0.7657, 0.0305, 0.5125], ["O", "1a", 0.8276, 0.1424, 0.8515], ["O", "1a", 0.8324, 0.6477, 0.8387], ["O", "1a", 0.8809, 0.8961, 0.8813], ["O", "1a", 0.9018, 0.4053, 0.8769], ["O", "1a", 0.8894, 0.7734, 0.2358], ["O", "1a", 0.8883, 0.27, 0.2376], ["O", "1a", 0.9261, 0.1401, 0.6521], ["O", "1a", 0.9256, 0.6472, 0.6555]], "relaxed_in": "r²SCAN", "starting_structure": "a guess, made by putting other elements into another crystal's structure, and relaxing or resizing it with learned potentials"}, "values": {"electron_mass_mₑ": 3.9, "electron_masses_by_direction_mₑ": {"at 4° from [1−10]": 1.7, "at 23° from a": 5.1, "normal to the ab plane": "over 50"}, "electron_density_of_states_mass_mₑ": 1.9, "effective_density_of_conduction_states_at_300_K_per_cm3": 6.5e+19, "distance_to_the_next_conduction_band_of_its_spin_eV": 2.47, "distance_to_the_conduction_bottom_of_the_other_spin_eV": 2.47, "hole_mass_mₑ": 3.3, "hole_masses_by_direction_mₑ": {"at 2° from b": 1.4, "at 3° from a": 4.9, "normal to the ab plane": "over 50"}, "hole_density_of_states_mass_mₑ": 2.4, "effective_density_of_valence_states_at_300_K_per_cm3": 9.4e+19, "distance_to_the_next_valence_band_of_its_spin_eV": 0.03, "distance_to_the_valence_top_of_the_other_spin_eV": 0.03}, "ground_state": {"method": "r²SCAN", "program": "dft", "energy_above_hull_meV_per_atom": 8, "magnetic_order": "ferromagnetic", "kind_of_order_is_decided_in_this_method": false}, "notes_on_the_results": {"notes": ["Electrons: 1.72 mₑ at 4° from [1−10], 5.13 at 23° from a and 1700 normal to the ab plane, with a harmonic mean of 3.85. Their density-of-states mass, that of one band with both spins which would hold as many carriers as all their valleys do, is 1.89 mₑ. At the edge's own wavevector, the next band of its spin lies 2.47 eV higher. Among the states within 0.1 eV of the edge, that vertical distance is no smaller. The other spin's edge lies about 2.47 eV higher.", "Holes: 1.44 mₑ at 2° from b, 4.89 at 3° from a and 1600 normal to the ab plane, with a harmonic mean of 3.33. Their density-of-states mass, that of one band with both spins which would hold as many carriers as all their valleys do, is 2.42 mₑ. At the edge's own wavevector, the next band of its spin lies 0.39 eV lower. Among the states within 0.1 eV of the edge, that vertical distance falls to about 0.03 eV. The other spin's edge lies about 0.03 eV lower.", "The gap of these bands, 0.16 eV, is well under HSE06's, 0.77, so their edges may be other states than the real ones, or have other shapes.", "The remaining notes are on the crystal's structure and ground state.", "The magnetic order is undecided, since the lowest states are too close to rank with confidence.", "The gap depends on the order: in r²SCAN and on the same k-points, another state, with opposed spins and no net moment, has a gap that is 0.08 eV wider.", "The ground state's band edges weren't searched for again with spin–orbit coupling, so its gap with that may be too wide.", "In r²SCAN, a gap as narrow as this crystal's is often half the real one, or less."], "on_the_method": {"known_error": "We have no test on magnets or on bands as narrow as its electrons' and holes', whose masses depend strongly on the functional, and whose real carriers often hop as small polarons."}}, "run_times": {"this_property": ["r²SCAN single point with band energies, 9 runs (76 atoms, 42 k-points, spin-polarised): from 4.6 min (bands at 30 k-points) to 19 min (bands at 160 k-points) on 16 vCPUs, summing to 1.7 h.", "BoltzTraP2, band interpolation and Boltzmann transport (76 atoms, 13 bands, 494 irreducible k-points): 4 s on 4 vCPUs (Intel Xeon).", "Together these used 27 vCPU-hours."]}}